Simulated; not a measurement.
{"series": "added HF, on aminated monoclinic HfO₂(001), with 3.8 bridging NH₂ and 3.8 bridging OH per nm²", "what_changes": "the coverage", "about": "These values are gathered from the members' own records, and the series may have further members that aren't given here. A pair of members is compared in the methods that have both. The methods disagree on it if two put it in opposite orders, each by more than any stated margin, and it's otherwise too close to tell if one is within that margin. Signs are counted likewise. A percentage is null where the mean size is within the margin. Agreement between methods doesn't show that they're right.", "quantities": [{"quantity": "the mean energy of HF(g) → HF(surface, split or whole), in eV"}, {"quantity": "the rise of the vacuum level over the slab's inside, in eV", "methods_and_checks": ["r²SCAN+rVV10, on the lowest structures that a search on learned potentials and DFT's relaxations found. A mean or a change counts from the starting surface. RPBE, rev-vdW-DF2 and HSE06 are single points on the r²SCAN+rVV10 structures and lattice, and of those only rev-vdW-DF2 has dispersion. The cell keeps the untreated lattice, so a modified layer can be strained. Energies have no zero-point, thermal or spin–orbit terms, and none is a barrier. These values haven't been checked against measurements. A rebuilt layer's shift of levels depends on the structure that its search ended in, which all the methods share. In 76 such layers a second search moved it by a mean 22% (0.24 eV) in r²SCAN+rVV10, and by up to 2 eV, with a change of sign. It moved 78 plain overlayers' shifts by a mean 4%, and seven of those by 0.05 to 0.5 eV."], "members": [{"member": "0.9 per nm², or 1/4 for each (1×1) cell of the unreconstructed face", "note": "Its own record lists a doubt.", "RPBE": -0.99, "rev-vdW-DF2": -0.98, "HSE06": -1.05}, {"member": "1.9 per nm², or 1/2 for each (1×1) cell of the unreconstructed face", "note": "Its own record lists a doubt.", "RPBE": -1.1, "rev-vdW-DF2": -1.1, "HSE06": -1.16}, {"member": "3.8 per nm², or 1 for each (1×1) cell of the unreconstructed face", "note": "Its own record lists a doubt.", "rev-vdW-DF2": -1.05, "HSE06": -1.07}, {"member": "5.7 per nm², or 3/2 for each (1×1) cell of the unreconstructed face", "note": "Its own record lists a doubt.", "RPBE": -0.91, "HSE06": -0.92}, {"member": "7.6 per nm², or 2 for each (1×1) cell of the unreconstructed face", "note": "Its own record lists a doubt.", "RPBE": -0.92, "HSE06": -0.88}]}, {"quantity": "the energy to take off H₂O(g), in eV", "methods_and_checks": ["r²SCAN+rVV10. Each value is one local removal from the lowest structure that a search found, with ligands from within 5 Å. What stays behind was only relaxed, so a value is an upper bound, and can jump by several eV between members with the atom that was within reach and how well its hole heals. All the methods share those structures, so their agreement doesn't make such a jump a trend in etching. None has been checked against a measurement. RPBE, rev-vdW-DF2 and HSE06 are single points on the r²SCAN+rVV10 structures and lattice, and of those only rev-vdW-DF2 has dispersion. The cell keeps the untreated lattice, so a modified layer can be strained. Energies have no zero-point, thermal or spin–orbit terms, and none is a barrier."], "members": [{"member": "0.9 per nm², or 1/4 for each (1×1) cell of the unreconstructed face", "note": "Bonds cut: 2 Hf–O and 2 N–H. It had none of its 2 ligands, and took 2 from other atoms. Its own record lists a doubt.", "RPBE": 1.51, "rev-vdW-DF2": 1.87, "HSE06": 1.64}, {"member": "1.9 per nm², or 1/2 for each (1×1) cell of the unreconstructed face", "note": "Bonds cut: 2 Hf–O and 1 N–H. It had 1 of its 2 ligands, and took 1 from other atoms. Its own record lists a doubt.", "RPBE": 1.05, "rev-vdW-DF2": 1.58, "HSE06": 1.38}, {"member": "3.8 per nm², or 1 for each (1×1) cell of the unreconstructed face", "note": "Bonds cut: 1 N–H and 2 Hf–O. It had 1 of its 2 ligands, and took 1 from other atoms. Its own record lists a doubt.", "RPBE": 1.27, "rev-vdW-DF2": 1.87, "HSE06": 1.65}, {"member": "5.7 per nm², or 3/2 for each (1×1) cell of the unreconstructed face", "note": "Bonds cut: 2 Hf–O and 1 O–H. It had 1 of its 2 ligands, and took 1 from other atoms. Its own record lists a doubt.", "RPBE": 0.89, "rev-vdW-DF2": 1.49, "HSE06": 1.43}, {"member": "7.6 per nm², or 2 for each (1×1) cell of the unreconstructed face", "note": "Bonds cut: 2 Hf–O and 1 O–H. It had 1 of its 2 ligands, and took 1 from other atoms. Its own record lists a doubt.", "rev-vdW-DF2": 1.83, "HSE06": 1.72}]}, {"quantity": "the energy to take off HfF₄(g), in eV", "methods_and_checks": ["r²SCAN+rVV10. Each value is one local removal from the lowest structure that a search found, with ligands from within 5 Å. What stays behind was only relaxed, so a value is an upper bound, and can jump by several eV between members with the atom that was within reach and how well its hole heals. All the methods share those structures, so their agreement doesn't make such a jump a trend in etching. None has been checked against a measurement. RPBE, rev-vdW-DF2 and HSE06 are single points on the r²SCAN+rVV10 structures and lattice, and of those only rev-vdW-DF2 has dispersion. The cell keeps the untreated lattice, so a modified layer can be strained. Energies have no zero-point, thermal or spin–orbit terms, and none is a barrier."], "members": [{"member": "5.7 per nm², or 3/2 for each (1×1) cell of the unreconstructed face", "note": "Bonds cut: 6 Hf–O, 1 Hf–N and 6 Hf–F. It had none of its 4 ligands, and took 4 from other atoms. Its own record lists a doubt.", "RPBE": 3.11, "rev-vdW-DF2": 5.42, "HSE06": 5.14}, {"member": "7.6 per nm², or 2 for each (1×1) cell of the unreconstructed face", "note": "Bonds cut: 5 Hf–O and 5 Hf–F. It had 2 of its 4 ligands, and took 2 from other atoms. Its own record lists a doubt.", "RPBE": 2.5, "rev-vdW-DF2": 5.23, "HSE06": 4.62}]}]}